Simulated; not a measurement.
{"reaction": "Ta((CH3)3CN)(N(CH3)2)3 + SiH2Cl2 → Ta(SiH2ClNC(CH3)3)(N(CH3)2)3Cl", "what": "Addition in the gas: the Si–Cl bond of SiH2Cl2 adds across Ta=(CH3)3CN, with Cl going to Ta.", "abbreviations": {"(CH3)3CN": "tert-butylimido, bound by N"}, "about": "One reaction of two uncharged molecules in the gas. The first is a precursor for atomic layer or chemical vapour deposition, a fragment of one or the product of its earlier exchanges, and the other a co-reactant, etchant, by-product or radical that it may meet. Such reactions run where doses overlap, and are only analogues of those on a surface. The reaction was listed by rule, so the same pair may react faster in another way, and its molecules may never have been made. Each is taken as a monomer, though some, such as BH3 and many of Al's, dimerise. Formulas show which atoms are joined, and no multiple bonds.", "method": {"program": "PySCF 2.15.1, in Gaussian basis sets with density fitting. Elements beyond Kr have scalar-relativistic core potentials, and lighter ones no relativity.", "search": "The learned potential OrbMol-v2 searched each molecule's shapes, conformers and spins. It sought the path from random guesses with the bonds half made, and by drawing the free molecules together, and followed each saddle down on both sides. Isomers of one complex are taken to interconvert freely.", "structures": "The lowest few forms of each molecule and the lowest path's saddles were relaxed in ωB97X-D3(BJ), in def2-TZVP with def2-SVP on C and H. So were that path's intermediates, and the reactants' complex and the deepest one where the potential binds them by over 34 kJ/mol, in one whole spin. That functional also gave the harmonic vibrations (by finite differences), the dipoles, the Mayer bond orders and the Hirshfeld charges, whose free atoms are spherical, spin-restricted Hartree–Fock ones.", "energies": "Single points on those structures in def2-TZVPD, with no counterpoise correction. ωB97M-V is the main method, and each molecule has the spin that is lowest in it. Open shells are unrestricted, and so is a singlet saddle, pair's complex or molecule with a partly filled d shell, where ωB97X-D3(BJ) finds that lower. Those states were tested for stability only in that functional, from which the others start. The d⁰ molecules of Cr, Ru and Os were tested too, unless a doubt says otherwise, but are taken as open shells only where all four functionals prefer that by 8 kJ/mol or more, since exact exchange favours it. Other singlet molecules are restricted and untested. r²SCAN has no exact exchange, and usually puts barriers too low. Spin–orbit coupling is left out, but for the levels of free O, OH and halogen atoms, which are from separate first-order PBE0 runs in our DFT code.", "thermal_terms": "Ideal gases at 1 bar, of rigid rotors with unscaled harmonic vibrations, each in one conformer. The entropy of modes under about 100 cm⁻¹ is damped by Grimme's formula. All the methods share these terms.", "rates": "Transition-state theory from the free reactants over each saddle, with Eckart's tunnelling. That is in series with their meeting, as hard spheres 5 Å across, and with the products' parting, by detailed balance with such a meeting (or for a single product, with its falling apart at kT/h). They're forward rates, in the limit of high pressure, with any complex in a steady state. An error of 10 kJ/mol changes one eightfold at 300 °C. The shared entropies' error can be tenfold too, and isn't in the spread."}, "known_errors": ["Against measurements on small molecules, ωB97M-V missed three of our five marks. Its reaction enthalpies are off by 7 kJ/mol on average (8%) in 27 cases with no transition metal, which passed, and by 20 (24%) in 14 with one, which missed. Its 16 rates of abstraction are off threefold on average, which passed. Its 12 other rates are off twentyfold, and their changes between like cases by 106%, which missed. The worst are its only two of transition metals: Ti(NMe2)4 with NH3 is ten million times too slow, for no known reason, and Fe(CO)4 with H2, which changes spin, 20,000 times too fast. Its 20 activation energies are off by 7 kJ/mol (42%), which missed. In that order CCSD(T), which lacks that Ti case, is off by 6%, 16%, elevenfold, eightfold and 21%. Four more cases have no calculated rate. Nearly all the rates are of silanes and germanes, and none is of Mo, W, Ru, Rh or Ir, nor of an exchange between centres, a silylation, an addition to an oxo or a transfer of O.", "In 47 random cases with a rate, most of them small, a separate search from other random starts gave one over ten times higher in 1 (2%), by 300,000 times, and over ten times lower in 2.", "DFT refines only the potential's lowest saddle for a stage, unless that fails. "], "molecules": {"Ta((CH3)3CN)(N(CH3)2)3": {"spin": "singlet", "charges_e": ["Ta +0.67"], "dipole_D": 1.52, "symmetry_number": 3}, "SiH2Cl2": {"spin": "singlet", "reacting_bonds": ["Si–Cl 2.04 Å, order 1.18"], "charges_e": ["Si +0.35"], "dipole_D": 1.23, "symmetry_number": 2}, "Ta(SiH2ClNC(CH3)3)(N(CH3)2)3Cl": {"spin": "singlet", "reacting_bonds": ["Ta–Cl 2.46 Å, order 0.95", "Si–N 1.69 Å, order 1.14"], "charges_e": ["Ta +0.69", "Si +0.34"], "dipole_D": 3.67, "symmetry_number": 1}}, "the_parted_bond_in_the_product": "Si–Cl 3.52 Å, order 0.00", "reaction_enthalpy_at_298_K_kJ_mol": {"ωB97M-V": -111.5, "PW6B95-D3(BJ)": -114.6, "PBE0-D3(BJ)": -106.6, "r²SCAN-D4": -108.2, "range": "8.0 kJ/mol, 7% of their mean size", "signs": "agree"}, "of_which_zero_point_kJ_mol": 13.1, "reaction_entropy_at_298_K_J_mol_K": -204.2, "ωB97M-V_reaction_free_energy_at_1_bar_kJ_mol": {"100 °C": -35.3, "200 °C": -15.2, "300 °C": 4.6, "400 °C": 24.2}, "paths": [{"whole_spin": "singlet", "tries": 320, "path": "The lowest found. A lower one may exist.", "stages": [{"imaginary_mode_cm-1": "54i", "enthalpy_over_the_free_reactants_at_298_K_kJ_mol": {"ωB97M-V": -7.4, "PW6B95-D3(BJ)": -9.9, "PBE0-D3(BJ)": -6.3, "r²SCAN-D4": -2.8, "range": "7.1 kJ/mol, of values near zero", "signs": "agree"}, "of_which_zero_point_kJ_mol": 5.6, "entropy_at_298_K_J_mol_K": -191.6, "parting": ["Si–Cl 2.07 Å, order 1.03"], "forming": ["Ta–Cl 3.09 Å, order 0.17", "Si–N 2.64 Å, order 0.19"], "charge_on_the_first_reactants_atoms_e": 0.06, "structure_Å": "Ta 0.00 0.00 0.00; C -0.14 2.33 -3.57; H -0.64 1.63 -4.27; H -0.36 3.35 -3.94; H 0.94 2.17 -3.63; C -0.65 2.17 -2.13; C -2.18 2.33 -2.10; H -2.55 2.25 -1.06; H -2.66 1.54 -2.70; H -2.49 3.31 -2.50; C -0.01 3.28 -1.27; H 1.08 3.15 -1.24; H -0.23 4.28 -1.69; H -0.39 3.24 -0.24; N -0.30 0.87 -1.57; C 2.85 -0.72 -1.01; H 2.53 -0.06 -1.83; H 3.00 -1.74 -1.43; H 3.83 -0.37 -0.64; N 1.85 -0.73 0.04; C 2.23 -1.57 1.16; H 2.36 -2.63 0.86; H 3.18 -1.23 1.62; H 1.46 -1.54 1.95; C -1.64 -1.77 1.75; H -2.53 -1.52 2.36; H -0.75 -1.53 2.36; H -1.65 -2.87 1.58; N -1.64 -1.02 0.51; C -2.82 -1.26 -0.29; H -2.92 -2.33 -0.56; H -2.79 -0.67 -1.22; H -3.74 -0.98 0.27; C 1.27 1.98 1.94; H 1.25 3.05 1.66; H 1.39 1.92 3.04; H 2.16 1.53 1.47; N 0.07 1.29 1.52; C -1.12 1.83 2.15; H -1.27 2.90 1.90; H -1.05 1.76 3.25; H -2.02 1.28 1.83; Cl -0.08 -2.40 -1.96; Si -0.28 -0.98 -3.44; H 0.97 -0.23 -3.61; H -1.61 -0.39 -3.45; Cl -0.32 -2.14 -5.18"}, {"saddle_between": "an intermediate with both the old and the new bonds and the product, by descents on the potential, whose saddle is like this one", "imaginary_mode_cm-1": "63i", "enthalpy_over_the_free_reactants_at_298_K_kJ_mol": {"ωB97M-V": -6.2, "PW6B95-D3(BJ)": -12.2, "PBE0-D3(BJ)": -8.2, "r²SCAN-D4": -5.9, "range": "6.3 kJ/mol, 78% of their mean size", "signs": "agree"}, "of_which_zero_point_kJ_mol": 10.5, "entropy_at_298_K_J_mol_K": -215.2, "parting": ["Si–Cl 2.25 Å, order 0.73"], "forming": ["Ta–Cl 2.60 Å, order 0.48", "Si–N 1.87 Å, order 0.80"], "charge_on_the_first_reactants_atoms_e": 0.27, "structure_Å": "Ta 0.00 0.00 0.00; C -1.29 -0.29 -3.15; H -1.63 -1.00 -2.39; H -1.99 -0.34 -4.00; H -0.29 -0.60 -3.50; C -1.23 1.14 -2.59; C -2.59 1.55 -2.02; H -2.55 2.56 -1.61; H -2.89 0.86 -1.22; H -3.37 1.52 -2.80; C -0.88 2.06 -3.78; H 0.09 1.80 -4.22; H -1.65 1.95 -4.55; H -0.86 3.12 -3.50; N -0.20 1.19 -1.51; C 1.57 -2.47 0.75; H 0.78 -2.46 1.51; H 2.54 -2.35 1.26; H 1.56 -3.46 0.26; N 1.36 -1.41 -0.23; C 2.36 -1.41 -1.29; H 3.37 -1.25 -0.88; H 2.35 -2.37 -1.83; H 2.15 -0.60 -2.00; C -2.80 -1.01 0.70; H -3.64 -1.07 -0.02; H -2.81 0.00 1.14; H -3.00 -1.75 1.50; N -1.53 -1.28 0.04; C -1.53 -2.62 -0.52; H -1.67 -3.38 0.28; H -0.59 -2.83 -1.04; H -2.36 -2.75 -1.24; C -0.54 -0.03 2.96; H 0.30 0.19 3.65; H -1.48 0.17 3.50; H -0.51 -1.10 2.71; N -0.45 0.78 1.76; C -0.56 2.21 2.03; H 0.32 2.57 2.60; H -1.47 2.42 2.61; H -0.61 2.79 1.10; Cl 2.02 1.63 0.10; Si 0.76 2.79 -1.37; H -0.50 3.57 -1.33; H 1.54 2.73 -2.61; Cl 1.76 4.57 -0.55"}], "lowest_complexes_found": [{"what": "an intermediate with both the old and the new bonds", "enthalpy_over_the_free_reactants_at_298_K_kJ_mol": {"ωB97M-V": -11.6, "PW6B95-D3(BJ)": -16.9, "PBE0-D3(BJ)": -13.7, "r²SCAN-D4": -10.7, "range": "6.2 kJ/mol, 47% of their mean size", "signs": "agree"}, "entropy_at_298_K_J_mol_K": -200.6, "parting": ["Si–Cl 2.15 Å, order 0.83"], "forming": ["Ta–Cl 2.67 Å, order 0.40", "Si–N 1.92 Å, order 0.73"], "charge_on_the_first_reactants_atoms_e": 0.26}]}], "rates": {"°C": [100, 200, 300, 400], "log10_rate_constant_cm3_per_molecule_and_s": {"ωB97M-V": [-16.7, -16.7, -16.6, -16.5], "PW6B95-D3(BJ)": [-16.0, -16.1, -16.1, -16.1], "PBE0-D3(BJ)": [-16.5, -16.5, -16.5, -16.4], "r²SCAN-D4": [-16.9, -16.8, -16.7, -16.6], "range": [0.9, 0.7, 0.6, 0.5]}, "ωB97M-V_log10_chance_per_collision": [-7.1, -7.1, -7.1, -7.0], "ωB97M-V_limited_at_300_°C_by": "a saddle", "ωB97M-V_tunnelling_factor_at_the_highest_saddle": [1.0, 1.0, 1.0, 1.0]}, "doubts": ["A single product has to lose its energy in collisions, so at a reactor's low pressure the rate can be far lower, or the product may fall apart in another way.", "Some of these results are doubtful; see the notes after them."], "notes_on_the_results": {"doubts": ["Its highest saddle lies below the free reactants in electronic energy, where transition-state theory overstates the rate. No barrier was sought on the way into the complex before it."]}, "run_times": ["search over shapes, conformers and spins, with the learned potential OrbMol-v2, 2 runs (42 to 47 atoms): 234 to 565 s each on 16 vCPUs (AMD EPYC).", "ωB97X-D3(BJ) relaxations and vibrations, and single points in four functionals, in PySCF, 2 runs (42 to 47 atoms): 6,239 to 17,106 s each on 32 vCPUs (AMD EPYC).", "search over shapes, conformers and spins, with the learned potential OrbMol-v2 (5 atoms): 13 s on 4 vCPUs (Intel Xeon).", "ωB97X-D3(BJ) relaxations and vibrations, and single points in four functionals, in PySCF (5 atoms): 66 s on 4 vCPUs (AMD EPYC).", "search for a reaction's path, with the learned potential OrbMol-v2 (47 atoms): 4,569 s on 16 vCPUs (Intel Xeon).", "ωB97X-D3(BJ) saddle search and vibrations, and single points in four functionals, in PySCF, 2 runs (47 atoms): 14,722 to 23,436 s each on 32 vCPUs (AMD EPYC).", "ωB97X-D3(BJ) relaxation of a complex, in PySCF (47 atoms): 6,501 s on 32 vCPUs (Intel Xeon).", "ωB97X-D3(BJ) relaxation of a complex, its vibrations, and single points in four functionals, in PySCF (47 atoms): 17,044 s on 32 vCPUs (AMD EPYC).", "search for a reaction's path, with the learned potential OrbMol-v2 (47 atoms): 3,567 s on 32 vCPUs (Intel Xeon)."]}